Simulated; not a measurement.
{"formula": "RaVN2", "space_group": "Cmce", "property": "orbital make-up of the electronic states", "method": {"name": "r²SCAN, with Löwdin's projections of the states", "program": "our DFT code", "known_error": "In our tests on 61 crystals, our DFT code and VASP agreed within 0.05 eV on a centre and 1 point on a share nine times in ten, but another choice of orbitals often changes a share by 10 to 60% of itself, and typically moves a centre by 0.1 eV, or by 0.3 for an early metal's d and 0.7 for a metal's p."}, "notes": ["Our DFT code projects the states on free atoms' orbitals, made orthogonal by Löwdin's method, and our own script averages over energy, so counts and shares are approximate.", "A shell's centre is the mean energy of the middle 80% of its filled states, over all its element's atoms, and its marks are the means around their 10% and 90% points. Its count includes its share of the bonds, so a formally empty shell has one too.", "What a shell has below the lowest energy that is counted, as in the 2s bands of N, O and F, is left out, so its count can be short.", "Energies are from the valence-band top, and states are counted down to −12 eV. A shell may have gaps between its marks, so its centre is a mean and needn't be a level. Weight in a distant band can pull a mark far out, and the centre too.", "The shares of the highest filled and the lowest empty state are means over any states that are degenerate with them. Those within 0.3 eV can differ, since a flatter band nearby can outweigh that state.", "The rest of the states lies in shells that aren't named, such as most elements' outer s, or in no orbital, as between the atoms. Most metals' empty p shells aren't projected on, so their neighbours' counts and shares take in part of that weight.", "The empty d shell of Ra is projected on for the shares, and not for the counts.", "The d shell of Ra is wide enough to take in part of the neighbours' states, so its weight in the filled states can be too high.", "The values leave out spin–orbit coupling.", "The remaining notes are on the crystal's structure and ground state.", "Nearly all the compounds of Ra from which the hull is built are copies of like elements' compounds, so a missing competing phase is likelier than usual."], "caution": "The crystal's structure or ground state is in some doubt; see the notes after the results.", "values": {"filled_shells": {"V 3d": {"electrons_per_atom": 3.3, "centre_eV": -3.77, "lower_mark_eV": -5.4, "upper_mark_eV": -0.3}, "N 2p": {"electrons_per_atom": 4.2, "centre_eV": -4.15, "lower_mark_eV": -5.3, "upper_mark_eV": -2.9}}, "shares_within_0.3_eV_of_the_valence_band_top_percent": {"V 3d": 75, "Ra 6d": 11, "N 2p": 8, "the rest": 6}, "shares_within_0.3_eV_of_the_conduction_band_bottom_percent": {"V 3d": 81, "N 2p": 8, "Ra 6d": 7, "the rest": 4}, "shares_of_the_highest_filled_state_percent": {"V 3d": 77, "N 2p": 10, "Ra 6d": 6, "the rest": 7}, "shares_of_the_lowest_empty_state_percent": {"V 3d": 85, "N 2p": 6, "Ra 6d": 4, "the rest": 5}}, "structure": {"cell": {"a": 5.883, "b": 12.018, "c": 7.91}, "sites": [["Ra", "8f", 0, 0.1669, 0.0693], ["V", "8f", 0, 0.0516, 0.641], ["N", "8e", 0.25, 0.3933, 0.25], ["N", "8f", 0, 0.1032, 0.4176]], "relaxed_in": "r²SCAN", "starting_structure": "a guess, made by putting other elements into another crystal's structure, with its cell estimated from like compounds, by learned potentials and a fit to DFT's volumes"}, "ground_state": {"method": "r²SCAN", "program": "our DFT code", "energy_above_hull_meV_per_atom": 13, "magnetic_order": "none"}, "notes_on_the_results": {"notes": ["The remaining notes are on the crystal's structure and ground state.", "In r²SCAN, a gap as narrow as this crystal's is often half the real one, or less."]}, "run_times": {"this_property": ["Our DFT code, r²SCAN single point with density of states, 2 runs (16 atoms, 144 k-points, 847-point k-mesh for the density of states): 53 to 67 s each on 16 vCPUs (Intel Xeon).", "Of these, the runs added for the analysis of the shells (methods run: r²SCAN) used 14 vCPU-minutes.", "Of these, the runs added for the analysis of the band edges (methods run: r²SCAN) used 18 vCPU-minutes.", "A calculation may also rest on runs that weren't added for it."]}}